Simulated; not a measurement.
{"material": "I-42m Cu₂ZnGeSe₄(001) on Fd-3m C(100)", "family": "junctions of semiconductors and insulators", "design": {"substrate": "C", "film": "Cu2ZnGeSe4", "fit": 1}, "method": "One abrupt interface between two stoichiometric slabs in vacuum, at 0 K, with the film strained to the substrate. Indices are on the axes of each space group's standard setting. Each crystal was relaxed beforehand in r²SCAN+rVV10 in VASP. The learned potential PET-MAD ranked its faces and endings, and with D3 chose the arrangement, and but for magnetic metals and some other magnets set the film's thinning and inner displacements and each slab's far face, which DFT holds as they are. r²SCAN+rVV10 in our DFT code (PAW, 480 eV, dipole correction) relaxed up to 6 Å on each side of the interface, and the same atoms of each slab alone, for up to three pairs of endings. The values are those of the pair with the highest work of separation less the cost of its two cuts, which is the potential's less what the bare slabs gain in DFT. A bare slab of diamond, Si, Ge or SiC is then run again, as a single point, from parallel and opposed spins on its atoms that lack a fourth neighbour. If that lowers it by over 0.02 J/m², the joined cell is run from the same start. The bare slab is also started with 2 µB on any atom that has only two neighbours, and relaxed from that. A cell that spin lowers by over 0.005 J/m², and leaves with a force of over 0.3 eV/Å, is relaxed again with it, and each cell's lowest state counts. That is done for the first pair of endings, and for any other that trails it by less than the first's bare slabs gain plus 0.15 J/m², and their ranking then counts each joined cell's gain too. Band edges are those of the unstrained bulk crystals in HSE06, plus any spin–orbit shift, lined up by the atoms' potentials in each slab's middle, and followed to the interface along any field there. The spin–orbit shifts of Cu₂ZnGeSe₄ are HSE06's own, on that build. They're how far the whole zone's edges move, against the mean potential, when the coupling is turned on.", "check_against_measurements": {"summary": "The valence offsets were compared with published measurements on 103 pairs, whatever face was measured, and the conduction offsets on 40, many of them derived from measured gaps. They were 0.91 and 0.93 eV off (root mean square). Half of the valence offsets were within 0.38 eV, but 19 missed by over 1 eV, and the worst by 3.9 eV. Sorted afterwards, those with a face that is said to be made neutral by a partly filled plane, or with a warning of a field, did no better than predicting no change, and those with a gap of over 6 eV were about 1.2 eV off. The work and the dipole are unchecked. About a fifth of the library was added after this comparison: most of its magnets, ordered alloys and semimetals, every crystal of over 24 atoms, and those with Pr, Nd or a noble gas.", "properties": {"valence offset": {"bar": "missed, with a mean error in a change of 0.92 eV, against a bar of 0.35 and 1.76 for predicting no change", "least_change_taken_as_resolved": "0.95 eV"}, "conduction offset": {"bar": "missed, with a mean error in a change of 0.70 eV, against a bar of 0.35 and 1.42 for predicting no change", "least_change_taken_as_resolved": "0.95 eV"}}}, "known_limit": "Our DFT code often warns that a k-mesh, which is shifted off Γ, lacks the crystal's symmetry. For 107 bulk crystals with that warning, the HSE06 gaps were within 0.1 eV of VASP's. Its effect on the slabs is untested.", "warnings": ["Nothing tests how far the two crystals would react in time, or whether this interface could be grown. Other faces, endings or oxygen contents can give very different values."], "caution": "Some of these results are doubtful; see the notes after them.", "substrate": {"formula": "C", "space_group": "Fd-3m", "lattice_lengths_A": [3.559, 3.559, 3.559], "face": "(100)", "cells_in_the_ending": 1, "outer_planes_before_relaxing": "C, C at 0.9 Å, C at 1.8 Å, C at 2.7 Å", "hse06_gap_eV": 5.3, "r2scan_rvv10_gap_without_spin_orbit_coupling_eV": 4.34, "spin_orbit_coupling_included": false, "bare_ionisation_energy_eV": null, "bare_electron_affinity_eV": null}, "film": {"formula": "Cu2ZnGeSe4", "space_group": "I-42m", "lattice_lengths_A": [5.562, 5.562, 11.136], "face": "(001)", "cells_in_the_ending": 1, "outer_planes_before_relaxing": "Cu, Se₂ at 1.3 Å, ZnGe at 2.8 Å (the cut goes through a plane of Cu₂, and leaves it partly filled, with Cu)", "on_the_relaxed_bare_face": "each element's outermost atom lies at a depth of 0.0 Å for Cu, 0.2 Å for Se, 1.6 Å for Zn and 1.6 Å for Ge", "note": "The lattice lengths are the unstrained crystal's, and the bare levels the strained film's.", "hse06_gap_eV": 0.76, "r2scan_rvv10_gap_without_spin_orbit_coupling_eV": 0.11, "spin_orbit_coupling_included": true, "bare_ionisation_energy_eV": 5.17, "bare_electron_affinity_eV": 4.41}, "fit": "1 cell of Cu₂ZnGeSe₄(001) on 5 of C(100), with [100] along [01-3], in 31.7 Å² and 122 atoms; the film is strained by +1.2% and +1.2% in the plane and −1.5% along its normal", "values": {"valence_offset_eV": 0.83, "conduction_offset_eV": -3.71, "work_of_separation_J_per_m2": null, "shortest_distance_across_A": 2.03, "interface_dipole_eV": null, "alignment": "straddling (type I), with the lower conduction edge in Cu₂ZnGeSe₄ and the higher valence edge in Cu₂ZnGeSe₄"}, "standard_errors": {}, "definitions": {"valence_offset_eV": "The film's valence edge less the substrate's.", "conduction_offset_eV": "The film's conduction edge less the substrate's.", "work_of_separation_J_per_m2": "The energy to part the interface into two relaxed slabs, with the film still strained.", "shortest_distance_across_A": "The shortest distance between an atom of the substrate and one of the film.", "interface_dipole_eV": "How far joining raises the film's levels against the substrate's, from where a common vacuum level puts them."}, "search": ["C ends, before relaxing and in one cell of its face, in C, C at 0.9 Å, C at 1.8 Å, C at 2.7 Å", "Cu₂ZnGeSe₄ ends, before relaxing and in one cell of its face, in Cu, Se₂ at 1.3 Å, ZnGe at 2.8 Å (the cut goes through a plane of Cu₂, and leaves it partly filled, with Cu)", "the far face of C, away from the interface, is capped with hydrogen, which the count of atoms includes"], "other_endings": [], "bonding": "shortest distance across 2.03 Å (Se–C, the film's atom first); contacts within 1.17 times their covalent radii and 0.7 Å of both atoms' shortest: Se–C 12.6 per nm² at 2.03–2.20 Å, Cu–C 6.3 per nm² at 2.17–2.20 Å", "structure": {"cell_A": [[2.516, 5.033, 0.0], [-5.033, 2.516, 0.0], [0.0, 0.0, 50.4]], "symbols": "C C C C C C C C C C C C C C C C H H C C C C C C C C C C C C C C C C H H C C C C C C C C C C C C C C C C H H C C C C C C C C C C C C C C C C H H C C C C C C C C C C C C C C C C H H Cu Se Se Zn Ge Se Se Cu Cu Se Se Zn Ge Se Se Cu Cu Se Se Zn Ge Se Se Cu Cu Se Se Zn Ge Se Se Cu", "substrate_atoms": 90, "positions_from_the_learned_potential_A": [[-2.37, 3.78, 8.55], [-2.52, 2.52, 9.38], [-1.26, 2.52, 10.28], [-1.26, 3.77, 11.17], [-2.52, 3.77, 12.05], [-2.52, 2.52, 12.94], [-1.26, 2.52, 13.83], [-1.26, 3.77, 14.72], [-2.52, 3.77, 15.61], [-2.52, 2.52, 16.5], [-1.26, 2.52, 17.39], [-1.26, 3.77, 18.27], [-2.51, 3.79, 19.13], [-2.52, 2.52, 19.97], [-1.36, 2.5, 20.96], [-1.72, 3.78, 21.76], [-2.76, 3.78, 7.53], [-1.36, 3.77, 8.3], [-2.37, 6.29, 8.55], [-2.52, 5.03, 9.38], [-1.26, 5.03, 10.28], [-1.26, 6.29, 11.17], [-2.52, 6.29, 12.05], [-2.52, 5.03, 12.94], [-1.26, 5.03, 13.83], [-1.26, 6.29, 14.72], [-2.52, 6.29, 15.61], [-2.52, 5.03, 16.5], [-1.26, 5.03, 17.39], [-1.26, 6.29, 18.27], [-2.51, 6.32, 19.17], [-2.5, 5.09, 20.02], [-1.27, 5.03, 20.94], [-0.87, 6.29, 21.73], [-2.76, 6.29, 7.53], [-1.36, 6.29, 8.3], [0.15, 1.26, 8.55], [2.51, 5.03, 9.38], [-3.78, 2.52, 10.28], [-3.77, 3.77, 11.17], [-0.0, 1.26, 12.05], [0.0, 0.0, 12.94], [-3.77, 2.52, 13.83], [-3.77, 3.77, 14.72], [-0.0, 1.26, 15.61], [0.0, 0.0, 16.5], [-3.77, 2.52, 17.39], [-3.78, 3.78, 18.28], [-0.0, 1.26, 19.2], [0.01, 0.03, 20.1], [-3.69, 2.54, 20.93], [-3.38, 3.78, 21.76], [-0.25, 1.26, 7.53], [-3.88, 3.77, 8.3], [0.15, 3.78, 8.55], [-0.01, 2.52, 9.38], [1.26, 2.52, 10.28], [1.26, 3.77, 11.17], [-0.0, 3.77, 12.05], [-0.0, 2.52, 12.94], [1.26, 2.52, 13.83], [1.26, 3.77, 14.72], [-0.0, 3.77, 15.61], [-0.0, 2.52, 16.5], [1.26, 2.52, 17.39], [1.26, 3.77, 18.28], [-0.01, 3.75, 19.17], [-0.02, 2.5, 20.12], [-3.73, 5.04, 20.99], [1.3, 3.77, 21.81], [-0.25, 3.78, 7.53], [1.15, 3.77, 8.3], [-2.37, 1.26, 8.55], [-0.01, 5.03, 9.38], [1.26, 5.03, 10.28], [-1.26, 1.26, 11.17], [-0.0, 6.29, 12.05], [-0.0, 5.03, 12.94], [1.26, 5.03, 13.83], [-1.26, 1.26, 14.72], [-0.0, 6.29, 15.61], [-0.0, 5.03, 16.5], [1.26, 5.03, 17.39], [-1.25, 1.25, 18.28], [-0.0, 6.27, 19.14], [-0.02, 4.97, 20.04], [1.19, 5.02, 21.0], [-1.66, 1.25, 21.81], [-0.25, 6.29, 7.53], [-1.36, 1.26, 8.3], [-1.96, 6.41, 42.87], [0.95, 3.27, 42.7], [-2.35, 1.99, 42.7], [-3.22, 3.89, 41.31], [0.55, 5.14, 41.25], [-1.3, 4.54, 39.82], [-0.11, 0.73, 39.82], [-0.7, 2.63, 38.51], [-1.96, 6.41, 38.51], [-2.6, 2.04, 37.19], [1.2, 3.22, 37.19], [0.56, 5.15, 35.76], [-3.22, 3.89, 35.76], [-0.04, 0.76, 34.34], [-1.37, 4.51, 34.34], [-1.96, 6.41, 33.02], [-0.7, 2.63, 33.02], [1.17, 3.3, 31.7], [-2.57, 1.96, 31.7], [-3.22, 3.89, 30.28], [0.56, 5.15, 30.28], [-1.29, 4.54, 28.85], [-0.11, 0.73, 28.85], [-0.71, 2.63, 27.47], [-1.95, 6.4, 27.56], [-2.66, 2.05, 26.2], [1.22, 3.28, 26.24], [0.7, 5.29, 24.8], [-3.23, 3.94, 24.64], [-2.38, 6.38, 23.15], [-0.85, 3.65, 23.56], [-0.06, 1.26, 23.15]], "relaxed_positions_A": [[-2.37, 3.78, 8.55], [-2.52, 2.52, 9.38], [-1.26, 2.52, 10.28], [-1.26, 3.77, 11.17], [-2.52, 3.77, 12.05], [-2.52, 2.52, 12.94], [-1.26, 2.52, 13.83], [-1.26, 3.77, 14.72], [-2.52, 3.77, 15.61], [-2.52, 2.52, 16.5], [-1.26, 2.52, 17.39], [-1.26, 3.77, 18.27], [-2.52, 3.8, 19.14], [-2.52, 2.52, 19.97], [-1.36, 2.5, 20.95], [-1.67, 3.78, 21.74], [-2.76, 3.78, 7.53], [-1.36, 3.77, 8.3], [-2.37, 6.29, 8.55], [-2.52, 5.03, 9.38], [-1.26, 5.03, 10.28], [-1.26, 6.29, 11.17], [-2.52, 6.29, 12.05], [-2.52, 5.03, 12.94], [-1.26, 5.03, 13.83], [-1.26, 6.29, 14.72], [-2.52, 6.29, 15.61], [-2.52, 5.03, 16.5], [-1.26, 5.03, 17.39], [-1.26, 6.29, 18.27], [-2.52, 6.32, 19.18], [-2.51, 5.09, 20.04], [-1.26, 5.04, 20.94], [-0.86, 6.31, 21.74], [-2.76, 6.29, 7.53], [-1.36, 6.29, 8.3], [0.15, 1.26, 8.55], [2.51, 5.03, 9.38], [-3.78, 2.52, 10.28], [-3.77, 3.77, 11.17], [-0.0, 1.26, 12.05], [0.0, 0.0, 12.94], [-3.77, 2.52, 13.83], [-3.77, 3.77, 14.72], [0.0, 1.26, 15.61], [0.0, 0.0, 16.5], [-3.77, 2.52, 17.39], [-3.78, 3.78, 18.28], [-0.0, 1.26, 19.21], [0.01, 0.02, 20.12], [-3.68, 2.54, 20.94], [-3.37, 3.78, 21.8], [-0.25, 1.26, 7.53], [-3.88, 3.77, 8.3], [0.15, 3.78, 8.55], [-0.01, 2.52, 9.38], [1.26, 2.52, 10.28], [1.26, 3.77, 11.17], [-0.0, 3.77, 12.05], [0.0, 2.52, 12.94], [1.26, 2.52, 13.83], [1.26, 3.77, 14.72], [0.0, 3.77, 15.61], [0.0, 2.52, 16.5], [1.26, 2.52, 17.39], [1.26, 3.78, 18.28], [-0.0, 3.74, 19.17], [-0.02, 2.5, 20.13], [-3.72, 5.04, 21.0], [1.24, 3.77, 21.86], [-0.25, 3.78, 7.53], [1.15, 3.77, 8.3], [-2.37, 1.26, 8.55], [-0.01, 5.03, 9.38], [1.26, 5.03, 10.28], [-1.26, 1.26, 11.17], [-0.0, 6.29, 12.05], [0.0, 5.03, 12.94], [1.26, 5.03, 13.83], [-1.26, 1.26, 14.72], [0.0, 6.29, 15.61], [0.0, 5.03, 16.5], [1.26, 5.03, 17.39], [-1.25, 1.25, 18.28], [0.0, 6.27, 19.14], [-0.01, 4.97, 20.04], [1.19, 5.03, 21.01], [-1.65, 1.26, 21.82], [-0.25, 6.29, 7.53], [-1.36, 1.26, 8.3], [-1.96, 6.25, 42.97], [0.95, 3.11, 42.81], [-2.35, 1.83, 42.81], [-3.22, 3.73, 41.41], [0.56, 4.98, 41.35], [-1.3, 4.38, 39.93], [-0.1, 0.56, 39.93], [-0.7, 2.47, 38.61], [-1.96, 6.25, 38.61], [-2.6, 1.88, 37.29], [1.2, 3.06, 37.29], [0.56, 4.99, 35.87], [-3.22, 3.73, 35.87], [-0.03, 0.6, 34.44], [-1.37, 4.35, 34.45], [-1.96, 6.25, 33.13], [-0.7, 2.47, 33.13], [1.17, 3.14, 31.81], [-2.57, 1.8, 31.81], [-3.22, 3.73, 30.38], [0.56, 4.99, 30.38], [-1.29, 4.37, 28.96], [-0.11, 0.57, 28.96], [-0.7, 2.47, 27.62], [-1.98, 6.24, 27.67], [-2.65, 1.89, 26.32], [1.21, 3.06, 26.33], [0.89, 5.19, 25.04], [-2.97, 3.83, 24.73], [-2.26, 6.43, 23.23], [-0.4, 3.61, 23.31], [-0.01, 1.21, 23.23]], "largest_force_eV_per_A": 0.193}, "spins_of_the_dangling_bonds": ["from a start with 2 µB on any atom with only two neighbours, and in our DFT code's spheres, the 5 atoms with dangling bonds on C's joining face keep 0.16 to 0.64 µB, of both signs, when it's bare, and next to none in the joined cell, which started with parallel spins", "spin on the dangling bonds of its joining face lowers C's bare slab by 0.17 J/m², once it's relaxed again", "starting the dangling bonds with spin lowers the joined cell by next to nothing"], "notes_on_the_results": {"warnings": ["Alone, the slab of C has states deep in its gap, as a face that isn't fully reconstructed does. Its bare levels, the dipole and the work may therefore be far from a real surface's, and so may the line-up where the crystals hardly bond.", "Cu₂ZnGeSe₄'s bare levels, and so the dipole, are those of its partly filled plane, and may be far from a real surface's. So may the line-up, where the crystals hardly bond.", "The joined cell has rearranged, moving an atom of Cu in Cu₂ZnGeSe₄ by 1.8 Å, and another search could end elsewhere.", "The dangling bonds' spins were started only in the collinear ways that the method names, on structures that were found without them. r²SCAN often favours magnetism too much, and the real face may have none.", "The bare face of C has an atom with only two neighbours. Such an atom's two spins can lie parallel or paired at nearly the same energy, with quite different levels.", "The comparison with measurements had no search of the whole zone, and took every spin–orbit shift from r²SCAN, so it doesn't test how the edges of Cu₂ZnGeSe₄ are found here."], "why_null": "Values of bare_ionisation_energy_eV, bare_electron_affinity_eV, work_of_separation_J_per_m2 and interface_dipole_eV that aren't known to be sound are left out."}, "run_times": ["structure search with the learned potential PET-MAD and D3 (122 atoms): 461 s on 16 vCPUs (AMD EPYC).", "r²SCAN+rVV10 potentials and edges of a bulk crystal in our DFT code, 2 runs (2 to 8 atoms): 7 to 9 s each on 16 vCPUs (AMD EPYC, Intel Xeon).", "HSE06 band edges of a bulk crystal in our DFT code, 2 runs (2 to 8 atoms): 4 to 12 s each on 16 vCPUs (AMD EPYC).", "r²SCAN+rVV10 relaxation of a slab in our DFT code, 3 runs (32 to 122 atoms): 84 to 1,578 s each on 16 vCPUs (AMD EPYC, Intel Xeon).", "r²SCAN+rVV10 single point of a slab in our DFT code, 3 runs (32 to 122 atoms): 15 to 125 s each on 16 vCPUs (AMD EPYC, Intel Xeon).", "r²SCAN+rVV10 single point of a slab, from further starts of its spins, in our DFT code, 6 runs (90 to 122 atoms): 57 to 273 s each on 16 vCPUs (AMD EPYC, Intel Xeon).", "r²SCAN+rVV10 relaxation of a slab, from further starts of its spins, in our DFT code, 5 runs (90 atoms): 219 to 790 s each on 16 vCPUs (AMD EPYC).", "HSE06 band edges of C, at listed points and over the zone, in our DFT code (2 atoms): 6 s on 16 vCPUs (AMD EPYC).", "HSE06 band edges of Cu₂ZnGeSe₄, at listed points and over the zone, in our DFT code (8 atoms): 16 s on 16 vCPUs (AMD EPYC).", "HSE06 band edges of Cu₂ZnGeSe₄ over the zone, without and with spin–orbit coupling, each started from r²SCAN, in our DFT code (8 atoms): 147 s on 16 vCPUs (Intel Xeon)."]}